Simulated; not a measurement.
{"material": "P4/mmm FePt(100) on Fd-3m La₂Zr₂O₇(110)", "family": "metals on semiconductors and insulators", "design": {"substrate": "La2Zr2O7", "film": "FePt", "fit": 1}, "method": "One abrupt interface between two stoichiometric slabs in vacuum, at 0 K, with the film strained to the substrate. Indices are on the axes of each space group's standard setting. Each crystal was relaxed beforehand in r²SCAN+rVV10 in VASP. The learned potential PET-MAD ranked its faces and endings, and with D3 chose the arrangement, and but for magnetic metals and some other magnets set the film's thinning and inner displacements and each slab's far face, which DFT holds as they are. r²SCAN+rVV10 in our DFT code (PAW, 480 eV, dipole correction) relaxed up to 6 Å on each side of the interface, and the same atoms of each slab alone, for up to three pairs of endings. The values are those of the pair with the highest work of separation less the cost of its two cuts, which is the potential's less what the bare slabs gain in DFT. Band edges are those of the unstrained bulk crystals in HSE06, plus any spin–orbit shift from r²SCAN in VASP, lined up by the atoms' potentials in each slab's middle, and followed to the interface along any field there.", "check_against_measurements": {"summary": "The barriers were compared with published measurements on 249 pairs, whatever face was measured and with a pair's two barriers related by its measured gap, and were 0.45 eV off for electrons and 0.53 for holes (root mean square), with the largest misses on wide gaps. Their differences between two substrates under one metal beat predicting none, though for electrons only narrowly without the gaps of over 5 eV, but those between two metals on one substrate didn't: they were 0.44 eV off against 0.38, though 70% of those measured at 0.2 eV or more had the right sign. The works were compared with those of 62 pairs, mostly from liquid drops on ceramics or glass and then raised by 28% (the median by which the solid metals' calculated surface energies exceed their liquids' measured surface tensions), and were 0.76 J/m² too high on average, most of all on nitrides, SiC and diamond, and their differences were worse than predicting none (1.04 against 0.54 J/m²). The dipole is unchecked. Where two metals' barriers were calculated to differ by 0.65 eV or more, the measured difference was typically a third of that, so a ranking of metals is the calculation's, and may not hold in real contacts. The 25 electron barriers that were calculated at 0.6 eV or less, with 1.5 eV or more for holes, were 0.5 eV too low on average. About a fifth of the library was added after this comparison: most of its magnets, ordered alloys and semimetals, every crystal of over 24 atoms, and those with Pr, Nd or a noble gas. Eleven electron barriers with those metals, seven of them Cr's, were then 0.77 eV off, or 0.43 without Cr on BN, which was 2.2 eV too low. Three more were stopped unfinished.", "properties": {"electron barrier": {"bar": "missed, with an error in a change of substrate of 0.63 eV, against a bar of 0.40 and 1.31 for predicting no change", "least_change_taken_as_resolved": "0.65 eV"}, "hole barrier": {"bar": "missed, with an error in a change of substrate of 0.80 eV, against a bar of 0.40 and 1.71 for predicting no change", "least_change_taken_as_resolved": "0.8 eV"}}, "failed": {"a barrier's change between two metals on one substrate": "an error of 0.44 eV, against a bar of 0.40 and 0.38 for predicting no change", "work of separation": "an error in a change of 1.04 J/m², against a bar of 0.45 and 0.54 for predicting no change"}}, "known_limit": "Against measurements of liquid metals on crystals with a gap, this method's works of separation did worse than predicting no change. They are those of ideal, clean faces, and can be many times the measured ones, above all on diamond, SiC and nitrides. Our DFT code often warns that a k-mesh, which is shifted off Γ, lacks the crystal's symmetry. For 107 bulk crystals with that warning, the HSE06 gaps were within 0.1 eV of VASP's. Its effect on the slabs is untested.", "warnings": ["Nothing tests how far the two crystals would react in time, or whether this interface could be grown. Other faces, endings or oxygen contents can give very different values."], "caution": "Some of these results are doubtful; see the notes after them.", "substrate": {"formula": "La2Zr2O7", "space_group": "Fd-3m", "lattice_lengths_A": [10.784, 10.784, 10.784], "face": "(110)", "cells_in_the_ending": 1, "outer_planes_before_relaxing": "O₂, LaZr at 0.3 Å, O₂ at 0.7 Å, La₂Zr₂O₆ at 2.2 Å (the cut goes through a plane of O₄, and leaves it partly filled, with O₂)", "on_the_relaxed_bare_face": "each element's outermost atom lies at a depth of 0.0 Å for O, 0.2 Å for La and 0.3 Å for Zr", "hse06_gap_eV": 5.55, "r2scan_rvv10_gap_without_spin_orbit_coupling_eV": 4.49, "spin_orbit_coupling_included": true, "bare_ionisation_energy_eV": 6.64, "bare_electron_affinity_eV": 1.1}, "film": {"formula": "FePt", "space_group": "P4/mmm", "lattice_lengths_A": [2.727, 2.727, 3.709], "face": "(100)", "cells_in_the_ending": 1, "outer_planes_before_relaxing": "Fe, Pt at 1.4 Å, Fe at 2.7 Å", "on_the_relaxed_bare_face": "each element's outermost atom lies at a depth of 0.0 Å for Fe and 1.0 Å for Pt", "note": "The lattice lengths are the unstrained crystal's, and the bare levels the strained film's.", "bare_work_function_eV": 4.07}, "fit": "8 cells of FePt(100) on 1 of La₂Zr₂O₇(110), with [001] along [1-10], in 82.2 Å² and 190 atoms; the film is strained by +2.8% and −1.1% in the plane and −0.9% along its normal", "values": {"electron_barrier_eV": 1.39, "hole_barrier_eV": 4.16, "work_of_separation_J_per_m2": 1.1, "shortest_distance_across_A": 1.95, "interface_dipole_eV": 1.58}, "standard_errors": {}, "definitions": {"electron_barrier_eV": "The substrate's conduction edge less the Fermi level.", "hole_barrier_eV": "The Fermi level less the substrate's valence edge.", "work_of_separation_J_per_m2": "The energy to part the interface into two relaxed slabs, with the film still strained.", "shortest_distance_across_A": "The shortest distance between an atom of the substrate and one of the film.", "interface_dipole_eV": "How far joining raises the film's levels against the substrate's, from where a common vacuum level puts them."}, "search": ["the learned potential PET-MAD, with D3's dispersion, relaxed 32 placings of 2 pairs of endings, and has a work of separation of 1.71 J/m² for this one", "La₂Zr₂O₇ ends, before relaxing and in one cell of its face, in O₂, LaZr at 0.3 Å, O₂ at 0.7 Å, La₂Zr₂O₆ at 2.2 Å (the cut goes through a plane of O₄, and leaves it partly filled, with O₂)", "FePt ends, before relaxing and in one cell of its face, in Fe, Pt at 1.4 Å, Fe at 2.7 Å", "FePt's (100) is (110) on the fcc-like axes that are often used for it", "the potential has no spin, and was given Cr in place of Fe", "in the search, ferromagnetic FePt kept its bulk's structure throughout"], "other_endings": ["in the same DFT with FePt ending in Pt, Fe at 1.4 Å, Pt at 2.7 Å, which ranks 0.26 J/m² behind: electron barrier 2.18 eV, hole barrier 3.37 eV, dipole +1.42 eV and work of separation 1.20 J/m², with a bare work function of 4.70 eV for FePt and Pt–O nearest across (its joined cell's furthest atom, of O, moved 0.35 Å)"], "bonding": "shortest distance across 1.95 Å (Fe–O, the film's atom first); contacts within 1.17 times their covalent radii and 0.7 Å of both atoms' shortest: Fe–O 4.9 per nm² at 1.95–2.03 Å, Pt–Zr 1.2 per nm² at 3.06 Å, Pt–La 1.2 per nm² at 3.20 Å", "structure": {"cell_A": [[7.625, 0.0, 0.0], [0.0, 10.784, 0.0], [0.0, 0.0, 46.08]], "symbols": "O O La Zr O O La La Zr Zr O O O O O O O O O O La La Zr Zr O O O O La La Zr Zr O O O O O O O O O O La La Zr Zr O O O O La La Zr Zr O O O O O O O O O O La La Zr Zr O O O O La La Zr Zr O O O O O O O O O O La La Zr Zr O O O O La La Zr Zr O O O O O O O O La Zr O O Pt Fe Pt Fe Pt Fe Pt Fe Pt Fe Pt Fe Pt Fe Pt Fe Pt Fe Pt Fe Pt Fe Pt Fe Pt Fe Pt Fe Pt Fe Pt Fe Pt Fe Pt Fe Pt Fe Pt Fe Pt Fe Pt Fe Pt Fe Pt Fe Pt Fe Pt Fe Pt Fe Pt Fe Pt Fe Pt Fe Pt Fe Pt Fe Pt Fe Pt Fe Pt Fe Pt Fe Pt Fe Pt Fe Pt Fe Pt Fe", "substrate_atoms": 110, "positions_from_the_learned_potential_A": [[5.93, 8.13, 6.59], [1.7, 8.14, 6.58], [3.81, 9.62, 6.81], [7.62, 9.26, 6.91], [1.49, 0.01, 7.13], [6.13, 0.01, 7.13], [1.93, 6.74, 8.59], [5.7, 6.74, 8.58], [1.81, 1.2, 8.75], [5.82, 1.2, 8.75], [3.81, 8.34, 8.62], [0.0, 5.55, 8.73], [0.0, 2.13, 8.67], [3.81, 0.68, 8.45], [0.0, 8.57, 8.74], [3.81, 5.23, 8.66], [1.6, 10.75, 10.27], [2.25, 2.71, 10.12], [5.37, 2.71, 10.12], [6.03, 10.75, 10.27], [7.62, 4.05, 10.43], [3.81, 9.31, 10.66], [7.62, 9.36, 10.65], [3.81, 4.12, 10.43], [6.03, 8.11, 10.91], [5.38, 5.39, 10.94], [2.24, 5.39, 10.94], [1.6, 8.11, 10.91], [5.72, 1.35, 12.47], [1.91, 1.35, 12.47], [5.72, 6.74, 12.47], [1.91, 6.74, 12.47], [0.0, 2.7, 12.47], [3.81, 0.0, 12.47], [3.81, 7.63, 12.47], [0.0, 5.85, 12.47], [3.81, 3.16, 12.47], [0.0, 10.32, 12.47], [5.39, 5.39, 14.05], [6.05, 8.09, 14.05], [1.58, 8.09, 14.05], [2.23, 5.39, 14.05], [3.81, 9.44, 14.38], [0.0, 4.04, 14.38], [3.81, 4.04, 14.38], [0.0, 9.44, 14.38], [2.23, 2.7, 14.7], [1.58, 0.0, 14.7], [6.05, 0.0, 14.7], [5.39, 2.7, 14.7], [1.91, 6.74, 16.28], [5.72, 6.74, 16.28], [1.91, 1.35, 16.28], [5.72, 1.35, 16.28], [3.81, 8.09, 16.28], [0.0, 5.39, 16.28], [0.0, 2.23, 16.28], [3.81, 0.46, 16.28], [0.0, 8.55, 16.28], [3.81, 4.93, 16.28], [1.58, 0.0, 17.86], [2.23, 2.7, 17.86], [5.39, 2.7, 17.86], [6.05, 0.0, 17.86], [0.0, 4.04, 18.19], [3.81, 9.44, 18.19], [0.0, 9.44, 18.19], [3.81, 4.04, 18.19], [6.05, 8.09, 18.52], [5.39, 5.39, 18.52], [2.23, 5.39, 18.52], [1.58, 8.09, 18.52], [5.72, 1.35, 20.1], [1.91, 1.35, 20.1], [5.72, 6.74, 20.1], [1.91, 6.74, 20.1], [0.0, 2.7, 20.1], [3.81, 0.0, 20.1], [3.81, 7.63, 20.1], [0.0, 5.85, 20.1], [3.81, 3.16, 20.1], [0.0, 10.32, 20.1], [5.37, 5.4, 21.64], [6.04, 8.15, 21.61], [1.58, 8.16, 21.6], [2.25, 5.4, 21.65], [3.81, 9.24, 21.85], [7.62, 4.11, 22.03], [3.81, 4.11, 22.08], [7.62, 9.38, 22.03], [2.2, 2.72, 22.37], [1.59, 10.77, 22.57], [6.03, 10.77, 22.55], [5.43, 2.72, 22.38], [1.96, 6.58, 24.02], [5.67, 6.59, 24.01], [1.83, 1.45, 23.89], [5.8, 1.44, 23.89], [3.81, 8.08, 23.77], [0.0, 5.5, 23.76], [0.0, 2.29, 24.0], [3.81, 1.14, 24.26], [7.62, 8.53, 23.89], [3.82, 5.05, 23.88], [1.61, 0.24, 25.8], [6.02, 0.25, 25.8], [3.81, 9.75, 25.44], [0.0, 9.46, 25.74], [5.79, 8.22, 25.95], [1.84, 8.22, 25.95], [0.0, 2.91, 39.5], [5.72, 1.56, 38.15], [0.0, 2.91, 36.8], [5.72, 1.56, 35.45], [0.0, 2.91, 34.1], [5.72, 1.56, 32.74], [0.0, 2.91, 31.39], [5.72, 1.56, 30.04], [0.0, 2.91, 28.69], [5.72, 1.56, 27.34], [3.81, 2.91, 39.5], [1.91, 1.56, 38.15], [3.81, 2.91, 36.8], [1.91, 1.56, 35.45], [3.81, 2.91, 34.1], [1.91, 1.56, 32.74], [3.81, 2.91, 31.39], [1.91, 1.56, 30.04], [3.81, 2.91, 28.69], [1.91, 1.56, 27.34], [0.0, 5.6, 39.5], [5.72, 4.26, 38.15], [0.0, 5.6, 36.8], [5.72, 4.26, 35.45], [0.0, 5.6, 34.1], [5.72, 4.26, 32.74], [0.0, 5.6, 31.39], [5.72, 4.26, 30.04], [0.0, 5.6, 28.69], [5.72, 4.26, 27.34], [3.81, 5.6, 39.5], [1.91, 4.26, 38.15], [3.81, 5.6, 36.8], [1.91, 4.26, 35.45], [3.81, 5.6, 34.1], [1.91, 4.26, 32.74], [3.81, 5.6, 31.39], [1.91, 4.26, 30.04], [3.81, 5.6, 28.69], [1.91, 4.26, 27.34], [0.0, 8.3, 39.5], [5.72, 6.95, 38.15], [0.0, 8.3, 36.8], [5.72, 6.95, 35.45], [0.0, 8.3, 34.1], [5.72, 6.95, 32.74], [0.0, 8.3, 31.39], [5.72, 6.95, 30.04], [0.0, 8.3, 28.69], [5.72, 6.95, 27.34], [3.81, 8.3, 39.5], [1.91, 6.95, 38.15], [3.81, 8.3, 36.8], [1.91, 6.95, 35.45], [3.81, 8.3, 34.1], [1.91, 6.95, 32.74], [3.81, 8.3, 31.39], [1.91, 6.95, 30.04], [3.81, 8.3, 28.69], [1.91, 6.95, 27.34], [0.0, 0.21, 39.5], [5.72, 9.65, 38.15], [0.0, 0.21, 36.8], [5.72, 9.65, 35.45], [0.0, 0.21, 34.1], [5.72, 9.65, 32.74], [0.0, 0.21, 31.39], [5.72, 9.65, 30.04], [0.0, 0.21, 28.69], [5.72, 9.65, 27.34], [3.81, 0.21, 39.5], [1.91, 9.65, 38.15], [3.81, 0.21, 36.8], [1.91, 9.65, 35.45], [3.81, 0.21, 34.1], [1.91, 9.65, 32.74], [3.81, 0.21, 31.39], [1.91, 9.65, 30.04], [3.81, 0.21, 28.69], [1.91, 9.65, 27.34]], "relaxed_positions_A": [[5.93, 8.13, 6.59], [1.7, 8.14, 6.58], [3.81, 9.62, 6.81], [7.62, 9.26, 6.91], [1.49, 0.01, 7.13], [6.13, 0.01, 7.13], [1.93, 6.74, 8.59], [5.7, 6.74, 8.58], [1.81, 1.2, 8.75], [5.82, 1.2, 8.75], [3.81, 8.34, 8.62], [0.0, 5.55, 8.73], [0.0, 2.13, 8.67], [3.81, 0.68, 8.45], [0.0, 8.57, 8.74], [3.81, 5.23, 8.66], [1.6, 10.75, 10.27], [2.25, 2.71, 10.12], [5.37, 2.71, 10.12], [6.03, 10.75, 10.27], [7.62, 4.05, 10.43], [3.81, 9.31, 10.66], [7.62, 9.36, 10.65], [3.81, 4.12, 10.43], [6.03, 8.11, 10.91], [5.38, 5.39, 10.94], [2.24, 5.39, 10.94], [1.6, 8.11, 10.91], [5.72, 1.35, 12.47], [1.91, 1.35, 12.47], [5.72, 6.74, 12.47], [1.91, 6.74, 12.47], [0.0, 2.7, 12.47], [3.81, 0.0, 12.47], [3.81, 7.63, 12.47], [0.0, 5.85, 12.47], [3.81, 3.16, 12.47], [0.0, 10.32, 12.47], [5.39, 5.39, 14.05], [6.05, 8.09, 14.05], [1.58, 8.09, 14.05], [2.23, 5.39, 14.05], [3.81, 9.44, 14.38], [0.0, 4.04, 14.38], [3.81, 4.04, 14.38], [0.0, 9.44, 14.38], [2.23, 2.7, 14.7], [1.58, 0.0, 14.7], [6.05, 0.0, 14.7], [5.39, 2.7, 14.7], [1.91, 6.74, 16.28], [5.72, 6.74, 16.28], [1.91, 1.35, 16.28], [5.72, 1.35, 16.28], [3.81, 8.09, 16.28], [0.0, 5.39, 16.28], [0.0, 2.23, 16.28], [3.81, 0.46, 16.28], [0.0, 8.55, 16.28], [3.81, 4.93, 16.28], [1.58, 0.0, 17.86], [2.23, 2.7, 17.86], [5.39, 2.7, 17.86], [6.05, 0.0, 17.86], [0.0, 4.04, 18.19], [3.81, 9.44, 18.19], [0.0, 9.44, 18.19], [3.81, 4.04, 18.19], [6.05, 8.09, 18.52], [5.39, 5.39, 18.52], [2.23, 5.39, 18.52], [1.58, 8.09, 18.52], [5.72, 1.35, 20.1], [1.91, 1.35, 20.1], [5.72, 6.74, 20.1], [1.91, 6.74, 20.1], [0.0, 2.7, 20.1], [3.81, 0.0, 20.1], [3.81, 7.63, 20.1], [0.0, 5.85, 20.1], [3.81, 3.16, 20.1], [0.0, 10.32, 20.1], [5.4, 5.37, 21.63], [6.04, 8.09, 21.67], [1.58, 8.09, 21.67], [2.22, 5.37, 21.63], [3.81, 9.34, 21.92], [7.63, 4.06, 22.1], [3.81, 4.12, 22.11], [7.63, 9.36, 21.98], [2.27, 2.71, 22.45], [1.6, 10.77, 22.32], [6.03, 10.77, 22.31], [5.36, 2.71, 22.45], [1.94, 6.69, 23.94], [5.69, 6.69, 23.94], [1.83, 1.25, 23.81], [5.79, 1.25, 23.81], [3.82, 8.19, 23.87], [-0.0, 5.53, 23.81], [-0.0, 2.11, 23.85], [3.81, 0.57, 23.97], [7.62, 8.71, 23.91], [3.82, 5.19, 23.87], [1.54, 0.14, 25.58], [6.09, 0.14, 25.59], [3.81, 9.63, 25.7], [-0.0, 9.33, 25.87], [5.9, 8.15, 25.96], [1.73, 8.14, 25.96], [0.0, 1.79, 39.75], [5.72, 0.45, 38.4], [0.0, 1.79, 37.05], [5.72, 0.45, 35.7], [0.0, 1.79, 34.35], [5.72, 0.45, 33.0], [-0.0, 1.79, 31.64], [5.72, 0.42, 30.34], [0.0, 1.76, 28.86], [5.81, 0.39, 27.58], [3.81, 1.79, 39.75], [1.91, 0.45, 38.4], [3.81, 1.79, 37.05], [1.91, 0.45, 35.7], [3.81, 1.79, 34.35], [1.91, 0.45, 33.0], [3.81, 1.79, 31.62], [1.91, 0.43, 30.34], [3.81, 1.74, 28.75], [1.82, 0.4, 27.58], [0.0, 4.49, 39.75], [5.72, 3.14, 38.4], [0.0, 4.49, 37.05], [5.72, 3.14, 35.7], [0.0, 4.49, 34.35], [5.72, 3.14, 33.0], [-0.0, 4.47, 31.64], [5.71, 3.08, 30.29], [0.0, 4.47, 28.86], [5.73, 3.1, 27.84], [3.81, 4.49, 39.75], [1.91, 3.14, 38.4], [3.81, 4.49, 37.05], [1.91, 3.14, 35.7], [3.81, 4.49, 34.35], [1.91, 3.14, 33.0], [3.81, 4.47, 31.63], [1.92, 3.08, 30.3], [3.81, 4.46, 28.84], [1.89, 3.09, 27.84], [0.0, 7.19, 39.75], [5.72, 5.84, 38.4], [0.0, 7.19, 37.05], [5.72, 5.84, 35.7], [0.0, 7.19, 34.35], [5.72, 5.84, 33.0], [0.0, 7.17, 31.68], [5.72, 5.81, 30.32], [-0.0, 7.16, 28.98], [5.72, 5.82, 27.86], [3.81, 7.19, 39.75], [1.91, 5.84, 38.4], [3.81, 7.19, 37.05], [1.91, 5.84, 35.7], [3.81, 7.19, 34.35], [1.91, 5.84, 33.0], [3.81, 7.17, 31.68], [1.91, 5.82, 30.33], [3.81, 7.17, 28.97], [1.91, 5.82, 27.86], [0.0, -0.9, 39.75], [5.72, 8.53, 38.4], [0.0, -0.9, 37.05], [5.72, 8.53, 35.7], [0.0, -0.9, 34.35], [5.72, 8.53, 33.0], [0.0, -0.9, 31.66], [5.71, 8.56, 30.4], [0.0, -0.91, 28.88], [5.71, 8.42, 27.89], [3.81, -0.9, 39.75], [1.91, 8.53, 38.4], [3.81, -0.9, 37.05], [1.91, 8.53, 35.7], [3.81, -0.9, 34.35], [1.91, 8.53, 33.0], [3.81, -0.9, 31.66], [1.91, 8.56, 30.4], [3.81, -0.9, 28.88], [1.92, 8.42, 27.89]], "largest_force_eV_per_A": 0.366}, "notes_on_the_results": {"warnings": ["La₂Zr₂O₇'s bare levels, and so the dipole, are those of its partly filled plane, and may be far from a real surface's. So may the line-up, where the crystals hardly bond.", "Relaxation hadn't settled in the joined cell (0.37 eV/Å)."]}, "run_times": ["structure search with the learned potential PET-MAD and D3 (190 atoms): 344 s on 16 vCPUs (Intel Xeon).", "r²SCAN+rVV10 potentials and edges of a bulk crystal in our DFT code (22 atoms): 9 s on 16 vCPUs (AMD EPYC).", "HSE06 band edges of a bulk crystal in our DFT code (22 atoms): 13 s on 60 vCPUs (AMD EPYC).", "r²SCAN+rVV10 relaxation of a slab in our DFT code, 7 runs (80 to 190 atoms): 129 to 3,820 s each on 16 vCPUs (AMD EPYC, Intel Xeon).", "r²SCAN+rVV10 single point of a slab in our DFT code, 2 runs (190 atoms): 527 to 550 s each on 60 vCPUs (Intel Xeon).", "r²SCAN+rVV10 single point of a slab in our DFT code, 3 runs (80 to 110 atoms): 112 to 465 s each on 16 vCPUs (AMD EPYC)."]}